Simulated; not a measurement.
{"series": "Adsorption of compounds of Al on Si(111), with one OH on each top Si atom, beyond DFT", "what_changes": "the ligands", "about": "These values are gathered from the members' own records, and the series may have further members that aren't given here. A pair of members is compared in the methods that have both. The methods disagree on it if two put it in opposite orders, each by more than any stated margin, and it's otherwise too close to tell if one is within that margin. Signs are counted likewise. A percentage is null where the mean size is within the margin. Agreement between methods doesn't show that they're right.", "quantities": [{"quantity": "adsorption energy, in eV", "methods_and_checks": ["Plane-wave PAW DFT, with one adsorbate in a periodic slab's cell. A learned potential proposed the poses, r²SCAN+rVV10 relaxed the best, and the other functionals took its lowest structure, which they relaxed again on metals and left as it was elsewhere, so another form may be lower in them. Each value is for the lowest structure found in which the adsorbate stays whole, counted from the clean slab and the free adsorbate, and is negative for binding. A member that reacted in every start, or in effect in its lowest structure, is missing. Reactions weren't searched for and no barrier was calculated, so a member with no remark on a lower product may be only metastable too. Members can also differ in their cell, as each one's coverage shows, and unlike surfaces in their slab's thickness and in how fully they're ended. The methods beyond DFT are single points on r²SCAN+rVV10's structures. The RPA takes the whole slab and PBEsol's orbitals, and rSE adds renormalised single excitations. A CCSD(T)-corrected value is RPA+rSE's on the slab, or failing that r²SCAN+rVV10's, plus CCSD(T)'s difference from it on a capped cluster."], "members": [{"member": "AlCl3", "note": "0.9 per nm²; Al bonded to the surface's O at 1.83 Å, hydrogen-bonded; counted from the monomer, though its vapour can be largely dimers; in r²SCAN+rVV10 its class is unchecked against measurements; in CCSD(T) its class is unchecked against measurements", "CCSD(T)-corrected": -1.83, "RPA+rSE": -1.88, "RPA": -1.67, "r²SCAN+rVV10": -1.93, "rev-vdW-DF2": -1.79, "RPBE-D3": -1.55, "HSE06-D3": -1.99, "ωB97M-V": -1.87}, {"member": "AlMe2Cl", "note": "0.9 per nm²; Al bonded to the surface's O at 1.89 Å, hydrogen-bonded; counted from the monomer, though its vapour can be largely dimers; in r²SCAN+rVV10 its class is unchecked against measurements; in CCSD(T) its class is unchecked against measurements", "CCSD(T)-corrected": -1.48, "RPA+rSE": -1.55, "RPA": -1.31, "r²SCAN+rVV10": -1.57, "rev-vdW-DF2": -1.45, "RPBE-D3": -1.25, "HSE06-D3": -1.6, "ωB97M-V": -1.51}, {"member": "AlMe3", "note": "0.9 per nm²; Al bonded to the surface's O at 1.96 Å; counted from the monomer, though its vapour can be largely dimers; in r²SCAN+rVV10 its class is unchecked against measurements; in CCSD(T) its class is unchecked against measurements", "CCSD(T)-corrected": -1.09, "RPA+rSE": -1.16, "RPA": -0.91, "r²SCAN+rVV10": -1.17, "rev-vdW-DF2": -1.03, "RPBE-D3": -0.89, "HSE06-D3": -1.15, "ωB97M-V": -1.12}], "agreement": {"margin": 0.05, "all methods": {"on_each_member's_sign": {"agree": 3, "disagree": 0}, "on_each_pair's_order": {"agree": 3, "disagree": 0}}, "RPA+rSE against CCSD(T)-corrected": {"on_each_member's_sign": {"agree": 3, "disagree": 0}, "on_each_pair's_order": {"agree": 3, "disagree": 0}, "mean_difference": -0.0633, "mean_absolute_difference_as_percent_of_the_mean_size": 4.3, "mean_absolute_difference_in_changes_between_members_as_percent_of_their_mean_size": 2.7}, "RPA against CCSD(T)-corrected": {"on_each_member's_sign": {"agree": 3, "disagree": 0}, "on_each_pair's_order": {"agree": 3, "disagree": 0}, "mean_difference": 0.17, "mean_absolute_difference_as_percent_of_the_mean_size": 11.6, "mean_absolute_difference_in_changes_between_members_as_percent_of_their_mean_size": 2.7}, "r²SCAN+rVV10 against CCSD(T)-corrected": {"on_each_member's_sign": {"agree": 3, "disagree": 0}, "on_each_pair's_order": {"agree": 3, "disagree": 0}, "mean_difference": -0.09, "mean_absolute_difference_as_percent_of_the_mean_size": 6.1, "mean_absolute_difference_in_changes_between_members_as_percent_of_their_mean_size": 2.7}, "rev-vdW-DF2 against CCSD(T)-corrected": {"on_each_member's_sign": {"agree": 3, "disagree": 0}, "on_each_pair's_order": {"agree": 3, "disagree": 0}, "mean_difference": 0.0433, "mean_absolute_difference_as_percent_of_the_mean_size": 3.0, "mean_absolute_difference_in_changes_between_members_as_percent_of_their_mean_size": 4.1}, "RPBE-D3 against CCSD(T)-corrected": {"on_each_member's_sign": {"agree": 3, "disagree": 0}, "on_each_pair's_order": {"agree": 3, "disagree": 0}, "mean_difference": 0.237, "mean_absolute_difference_as_percent_of_the_mean_size": 16.1, "mean_absolute_difference_in_changes_between_members_as_percent_of_their_mean_size": 10.8}, "HSE06-D3 against CCSD(T)-corrected": {"on_each_member's_sign": {"agree": 3, "disagree": 0}, "on_each_pair's_order": {"agree": 3, "disagree": 0}, "mean_difference": -0.113, "mean_absolute_difference_as_percent_of_the_mean_size": 7.7, "mean_absolute_difference_in_changes_between_members_as_percent_of_their_mean_size": 13.5}, "ωB97M-V against CCSD(T)-corrected": {"on_each_member's_sign": {"agree": 3, "disagree": 0}, "on_each_pair's_order": {"agree": 3, "disagree": 0}, "mean_difference": -0.0333, "mean_absolute_difference_as_percent_of_the_mean_size": 2.3, "mean_absolute_difference_in_changes_between_members_as_percent_of_their_mean_size": 1.4}}}]}